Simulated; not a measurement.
{"series": "added HX (2.0 per nm², or 1/3 for each (1×1) cell of the unreconstructed face), on bare GaN(10-10)", "what_changes": "the halogen X", "about": "These values are gathered from the members' own records, and the series may have further members that aren't given here. A pair of members is compared in the methods that have both. The methods disagree on it if two put it in opposite orders, each by more than any stated margin, and it's otherwise too close to tell if one is within that margin. Signs are counted likewise. A percentage is null where the mean size is within the margin. Agreement between methods doesn't show that they're right.", "quantities": [{"quantity": "the mean energy of HX(g) → HX(surface, split or whole), in eV", "methods_and_checks": ["r²SCAN+rVV10, on the lowest structures that a search on learned potentials and DFT's relaxations found. A mean or a change counts from the starting surface. RPBE, rev-vdW-DF2 and HSE06 are single points on the r²SCAN+rVV10 structures and lattice, and of those only rev-vdW-DF2 has dispersion. The cell keeps the untreated lattice, so a modified layer can be strained. Energies have no zero-point, thermal or spin–orbit terms, and none is a barrier. These values haven't been checked against measurements."], "members": [{"member": "F", "note": "The added atoms lie on the surface, and break none of its back bonds. Still whole: 0 of the 2 HF.", "r²SCAN+rVV10": -3.03, "RPBE": -2.47, "rev-vdW-DF2": -2.75, "HSE06": -2.84}, {"member": "Cl", "note": "The added atoms lie on the surface, and break none of its back bonds. Still whole: 0 of the 2 HCl.", "r²SCAN+rVV10": -3.35, "RPBE": -2.67, "rev-vdW-DF2": -3.07, "HSE06": -3.13}, {"member": "Br", "note": "The added atoms lie on the surface, and break none of its back bonds. Still whole: 0 of the 2 HBr.", "r²SCAN+rVV10": -3.47, "RPBE": -2.75, "rev-vdW-DF2": -3.19, "HSE06": -3.24}], "agreement": {"margin": 0.03, "all methods": {"on_each_member's_sign": {"agree": 3, "disagree": 0}, "on_each_pair's_order": {"agree": 3, "disagree": 0}}, "RPBE against r²SCAN+rVV10": {"on_each_member's_sign": {"agree": 3, "disagree": 0}, "on_each_pair's_order": {"agree": 3, "disagree": 0}, "mean_difference": 0.653, "mean_absolute_difference_as_percent_of_the_mean_size": 19.9, "mean_absolute_difference_in_changes_between_members_as_percent_of_their_mean_size": 36.4}, "rev-vdW-DF2 against r²SCAN+rVV10": {"on_each_member's_sign": {"agree": 3, "disagree": 0}, "on_each_pair's_order": {"agree": 3, "disagree": 0}, "mean_difference": 0.28, "mean_absolute_difference_as_percent_of_the_mean_size": 8.5, "mean_absolute_difference_in_changes_between_members_as_percent_of_their_mean_size": 0.0}, "HSE06 against r²SCAN+rVV10": {"on_each_member's_sign": {"agree": 3, "disagree": 0}, "on_each_pair's_order": {"agree": 3, "disagree": 0}, "mean_difference": 0.213, "mean_absolute_difference_as_percent_of_the_mean_size": 6.5, "mean_absolute_difference_in_changes_between_members_as_percent_of_their_mean_size": 9.1}}}, {"quantity": "the rise of the vacuum level over the slab's inside, in eV", "methods_and_checks": ["r²SCAN+rVV10, on the lowest structures that a search on learned potentials and DFT's relaxations found. A mean or a change counts from the starting surface. RPBE, rev-vdW-DF2 and HSE06 are single points on the r²SCAN+rVV10 structures and lattice, and of those only rev-vdW-DF2 has dispersion. The cell keeps the untreated lattice, so a modified layer can be strained. Energies have no zero-point, thermal or spin–orbit terms, and none is a barrier. These values haven't been checked against measurements."], "members": [{"member": "F", "r²SCAN+rVV10": 0.77, "RPBE": 0.77, "rev-vdW-DF2": 0.73, "HSE06": 0.84}, {"member": "Cl", "r²SCAN+rVV10": 0.8, "RPBE": 0.83, "rev-vdW-DF2": 0.74, "HSE06": 0.88}, {"member": "Br", "r²SCAN+rVV10": 0.75, "RPBE": 0.77, "rev-vdW-DF2": 0.68, "HSE06": 0.84}], "agreement": {"margin": 0.03, "all methods": {"on_each_member's_sign": {"agree": 3, "disagree": 0}, "on_each_pair's_order": {"agree": 1, "disagree": 0, "too_close_to_tell": 2}}, "RPBE against r²SCAN+rVV10": {"on_each_member's_sign": {"agree": 3, "disagree": 0}, "on_each_pair's_order": {"agree": 1, "disagree": 0, "too_close_to_tell": 2}, "mean_difference": 0.0167, "mean_absolute_difference_as_percent_of_the_mean_size": 2.2, "mean_absolute_difference_in_changes_between_members_as_percent_of_their_mean_size": 60.0}, "rev-vdW-DF2 against r²SCAN+rVV10": {"on_each_member's_sign": {"agree": 3, "disagree": 0}, "on_each_pair's_order": {"agree": 1, "disagree": 0, "too_close_to_tell": 2}, "mean_difference": -0.0567, "mean_absolute_difference_as_percent_of_the_mean_size": 7.3, "mean_absolute_difference_in_changes_between_members_as_percent_of_their_mean_size": 60.0}, "HSE06 against r²SCAN+rVV10": {"on_each_member's_sign": {"agree": 3, "disagree": 0}, "on_each_pair's_order": {"agree": 1, "disagree": 0, "too_close_to_tell": 2}, "mean_difference": 0.08, "mean_absolute_difference_as_percent_of_the_mean_size": 10.3, "mean_absolute_difference_in_changes_between_members_as_percent_of_their_mean_size": 40.0}}}]}